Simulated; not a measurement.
{"formula": "Pb3Si2B6O16", "space_group": "P-1", "property": "Bader charges", "method": {"name": "r²SCAN, with Bader's analysis of the density", "program": "our DFT code", "known_error": "In our tests on over 100 crystals, our DFT code's and VASP's mean charges of an element differed by 0.01 e in the median, and by about 0.3 e at most, in perchlorates, where our DFT code's match a calculation with all the electrons."}, "notes": ["Sites are numbered by element in the order of the structure's list, and are given only where an element's atoms differ by 0.05 e or more.", "A Bader charge is not an oxidation state: in a salt it's usually smaller, and in an alloy it also counts how the atoms share the space.", "Our own script averages the atoms' charges, and gives any maximum of the density on a bond between two like atoms of a non-metal or metalloid to those atoms.", "The values leave out spin–orbit coupling.", "The remaining notes are on the crystal's structure and ground state.", "The gap in r²SCAN is typically 20 to 30% too narrow, by our tests.", "With spin–orbit coupling a gap in r²SCAN is usually too narrow, so it needn't be nearer the real one than the gap without."], "structure": {"cell": {"a": 4.968, "b": 7.397, "c": 8.394, "alpha": 77.52, "beta": 77.97, "gamma": 88.74}, "sites": [["Pb", "1a", 0, 0, 0], ["Pb", "2i", 0.0804, 0.582, 0.7551], ["Si", "2i", 0.2851, 0.1853, 0.5566], ["B", "2i", 0.2835, 0.7483, 0.3035], ["B", "2i", 0.4681, 0.0859, 0.2508], ["B", "2i", 0.4706, 0.3104, 0.9686], ["O", "2i", 0.0121, 0.2938, 0.6232], ["O", "2i", 0.1946, 0.3309, 0.9884], ["O", "2i", 0.2794, 0.1789, 0.3652], ["O", "2i", 0.2894, 0.9812, 0.678], ["O", "2i", 0.3351, 0.9373, 0.2056], ["O", "2i", 0.3549, 0.6192, 0.1849], ["O", "2i", 0.4074, 0.7774, 0.9033], ["O", "2i", 0.4417, 0.7047, 0.4341]], "relaxed_in": "r²SCAN", "starting_structure": "a guess, made by putting other elements into another crystal's structure, and relaxing or resizing it with learned potentials"}, "values": {"mean_charges_e": {"Pb": 1.53, "Si": 3.33, "B": 2.44, "O": -1.62}, "charges_of_unlike_sites_e": {"O1": -1.65, "O2": -1.51, "O3": -1.65, "O4": -1.64, "O5": -1.61, "O6": -1.61, "O7": -1.61, "O8": -1.65}, "mean_basin_volumes_Å3": {"Pb": 20.6, "Si": 2.7, "B": 1.3, "O": 13.7}}, "ground_state": {"method": "r²SCAN", "program": "our DFT code", "energy_above_hull_meV_per_atom": 2, "magnetic_order": "none"}, "run_times": {"this_property": ["Our DFT code, r²SCAN single point with Bader charges (27 atoms, 144 k-points): 20 s on 16 vCPUs (AMD EPYC)."]}}